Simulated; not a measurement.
{"formula": "Bi3Te2S", "space_group": "P-3m1", "property": "orbital make-up of the electronic states", "method": {"name": "r²SCAN+rVV10, with Löwdin's projections of the states", "program": "our DFT code", "known_error": "In our tests on 61 crystals, our DFT code and VASP agreed within 0.05 eV on a centre and 1 point on a share nine times in ten, but another choice of orbitals often changes a share by 10 to 60% of itself, and typically moves a centre by 0.1 eV, or by 0.3 for an early metal's d and 0.7 for a metal's p."}, "notes": ["Our DFT code projects the states on free atoms' orbitals, made orthogonal by Löwdin's method, and our own script averages over energy, so counts and shares are approximate.", "A shell's centre is the mean energy of the middle 80% of its filled states, over all its element's atoms, and its marks are the means around their 10% and 90% points. Its count includes its share of the bonds, so a formally empty shell has one too.", "Energies are from the Fermi level, and states are counted down to −17 eV. A shell may have gaps between its marks, so its centre is a mean and needn't be a level. Weight in a distant band can pull a mark far out, and the centre too.", "Densities of states are of both spins, and are converged to about 5%, except beside narrow peaks and in dips. Those at the Fermi level are averaged over about 0.1 eV, so beside a steep edge they take in its tail.", "The rest of the states lies in shells that aren't named, such as most elements' outer s, or in no orbital, as between the atoms.", "These states are calculated without spin–orbit coupling, which would split Bi 6p and Te 5p.", "The remaining notes are on the crystal's structure and ground state.", "A crystal with this formula and space group has been made, but this one began from another, predicted structure, and needn't have the same arrangement of atoms."], "caution": "The crystal's structure or ground state is in some doubt; see the notes after the results.", "values": {"filled_shells": {"Bi 6s": {"electrons_per_atom": 1.9, "centre_eV": -11.05, "lower_mark_eV": -13.4, "upper_mark_eV": -5.5}, "Bi 6p": {"electrons_per_atom": 2.7, "centre_eV": null, "lower_mark_eV": null, "upper_mark_eV": -1.1}, "Te 5s": {"electrons_per_atom": 1.9, "centre_eV": -11.37, "lower_mark_eV": -13.0, "upper_mark_eV": -8.1}, "Te 5p": {"electrons_per_atom": 4.3, "centre_eV": -2.91, "lower_mark_eV": -5.6, "upper_mark_eV": -1.5}, "S 3p": {"electrons_per_atom": 4.7, "centre_eV": -3.41, "lower_mark_eV": -5.9, "upper_mark_eV": -1.5}}, "states_at_the_fermi_level_per_eV_per_atom": 0.033, "mean_states_per_eV_per_atom_in_ranges_from_the_fermi_level": {"−1.5 to 0 eV": 0.32, "−0.3 to 0 eV": 0.086, "0 to 0.3 eV": 0.019, "0 to 1.5 eV": 0.41}, "shares_at_the_fermi_level_percent": {"Bi 6p": 71, "Te 5p": 11, "Te 5s": 6, "Bi 6s": 5, "S 3p": 3, "the rest": 4}, "states_at_the_fermi_level_per_eV_per_atom_of_its_element": {"Bi 6s": 0.004, "Bi 6p": 0.047, "Te 5s": 0.006, "Te 5p": 0.011, "S 3p": 0.005}}, "structure": {"cell": {"a": 4.303, "c": 24.267}, "sites": [["Bi", "2c", 0, 0, 0.136], ["Bi", "2d", "1/3", "2/3", 0.2761], ["Bi", "2d", "1/3", "2/3", 0.5351], ["Te", "2c", 0, 0, 0.3488], ["Te", "2d", "1/3", "2/3", 0.0639], ["S", "2d", "1/3", "2/3", 0.7934]], "relaxed_in": "r²SCAN+rVV10", "starting_structure": "a guess, made by putting other elements into another crystal's structure, and relaxing or resizing it with learned potentials"}, "ground_state": {"method": "r²SCAN+rVV10", "program": "our DFT code", "energy_above_hull_meV_per_atom": 4, "magnetic_order": "none"}, "notes_on_the_results": {"notes": ["Part of Bi 6p lies far down, among the s bands, which pull its lower mark down to −9.3 eV, and can pull its centre too, which comes out at −3.55 eV, so neither is given as a value.", "Within 1.5 eV of the Fermi level the density of states, per eV and atom and averaged over about 0.1 eV, is highest (0.92) at −1.40 eV. Within 1.5 eV of the Fermi level it is lowest (0.018) at +0.15 eV.", "The remaining notes are on the crystal's structure and ground state.", "The ground state's bands, in r²SCAN+rVV10, touch or overlap only slightly, and that functional can close a real gap."]}, "run_times": {"this_property": ["Our DFT code, r²SCAN+rVV10 single point with density of states (12 atoms, 300 k-points, 972-point k-mesh for the density of states): 34 s on 16 vCPUs (AMD EPYC)."]}}